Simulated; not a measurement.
{"formula": "BaPdCm2O5", "space_group": "P4/mbm", "property": "magnetic ordering temperature, exchange couplings and magnons", "method": {"name": "r²SCAN fit to collinear orders' energies, with a classical Monte Carlo", "program": "The DFT code and UppASD 6.0.2", "known_error": "Our tests had too few crystals with such spins to give its error."}, "notes": ["The couplings are from the energies of collinear orders, with the relaxed crystal held. 18 runs were made, in cells of up to 36 atoms. The k-meshes have 16 to 36 points.", "The Curie–Weiss temperature is much rougher than an ordering temperature, and can have the wrong sign where couplings compete.", "With the same couplings, quantum spins S would have mean-field and Curie–Weiss temperatures (S + 1)/S times as large as these classical ones.", "The remaining notes are on the crystal's structure and ground state.", "Nearly all the compounds of Cm from which the hull is built are copies of like elements' compounds, so a missing competing phase is likelier than usual.", "The gap in r²SCAN is typically 20 to 30% too narrow, by our tests.", "With spin–orbit coupling a gap in r²SCAN is usually too narrow, so it needn't be nearer the real one than the gap without.", "r²SCAN can choose the wrong magnetic order, or give one to a crystal that really has none."], "caution": "Some of these results are doubtful; see the notes after them.", "values": {"neel_temperature_K": null}, "structure": {"cell": {"a": 6.699, "c": 5.918}, "sites": [["Ba", "2a", 0, 0, 0], ["Pd", "2d", 0, 0.5, 0], ["Cm", "4h", 0.1734, 0.6734, 0.5], ["O", "2b", 0, 0, 0.5], ["O", "8k", 0.3579, 0.8579, 0.2508]], "relaxed_in": "r²SCAN", "starting_structure": "a guess, made by putting other elements into another crystal's structure, with its cell estimated from like compounds, by learned potentials and a fit to DFT's volumes"}, "ground_state": {"method": "r²SCAN", "program": "dft", "energy_above_hull_meV_per_atom": 0, "magnetic_order": "antiferromagnetic"}, "notes_on_the_results": {"notes": ["Because of the f moments of Cm, none of the figures below is given as a value.", "They are fitted to E = −Σ J e·e over pairs of unit vectors, so a positive J favours parallel spins. There are 9 couplings, out to 6.9 Å, which take in those of longer bonds. The fit misses the energies by 0.02 meV per spin, where those energies span 21 meV per spin. The spins are Cm 7.0 μB, by the orders' net moments. Spin–orbit coupling is left out, and the functional describes the f moments of Cm badly, so what follows may be far from the truth.", "The chief couplings in meV, each with the first atom's number of such neighbours and how their spins lie: Cm–Cm −1.73 (1 at 3.29 Å, parallel), −5.01 (4 at 3.50 Å, opposed), −0.61 (2 at 4.95 Å, parallel), −0.10 (2 at 5.92 Å, opposed), −0.49 (1 at 6.19 Å, parallel), −0.03 (4 at 6.59 Å, opposed), −0.01 (4 at 6.70 Å, parallel), −0.21 (2 at 6.77 Å, opposed), −0.04 (8 at 6.88 Å, parallel).", "All of one atom's couplings add up to: Cm +17.0 meV. In such a sum each counts as positive where it favours this order. In the model, parallel spins lie 21 meV per spin above this order, with the structure held.", "In the model this order is stable against every small turn, so no spiral, canting or other order lies lower.", "In a classical Monte Carlo (UppASD) it orders at 32 K, against 66 K in mean field. The Curie–Weiss temperature is −95 K for these classical spins.", "Magnons, by UppASD's linear spin-wave theory without anisotropy: their band is 5.1 meV wide, and long waves travel at 1.7 km/s in the fastest direction and 0.64 in the slowest.", "The remaining notes are on the crystal's structure and ground state.", "The ground state's band edges weren't searched for again with spin–orbit coupling, so its gap with that may be too wide."]}, "run_times": {"this_property": ["r²SCAN single point, 16 runs (spin-polarised): from 52 s (18 atoms, 36 k-points) to 4.6 min (36 atoms, 18 k-points) on 4 vCPUs (Intel Xeon), summing to 33 min.", "r²SCAN single point, 2 runs (36 atoms, 18 k-points, spin-polarised): 16 to 33 s each on 16 vCPUs.", "UppASD, classical Heisenberg Monte Carlo temperature scan with the model's ground state and spin waves (8 spins and 112 couplings per cell, supercells of some thousands of spins): 27 s on 16 vCPUs (Intel Xeon).", "Together these used 2.5 vCPU-hours."]}}